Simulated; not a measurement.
{"formula": "Sr2Nb2O7", "space_group": "Cmcm", "property": "Bader charges", "method": {"name": "r²SCAN, with Bader's analysis of the density", "program": "our DFT code", "known_error": "In our tests on over 100 crystals, our DFT code's and VASP's mean charges of an element differed by 0.01 e in the median, and by about 0.3 e at most, in perchlorates, where our DFT code's match a calculation with all the electrons."}, "notes": ["Sites are numbered by element in the order of the structure's list, and are given only where an element's atoms differ by 0.05 e or more.", "A Bader charge is not an oxidation state: in a salt it's usually smaller, and in an alloy it also counts how the atoms share the space.", "Our own script averages the atoms' charges, and gives any maximum of the density on a bond between two like atoms of a non-metal or metalloid to those atoms.", "The remaining notes are on the crystal's structure and ground state.", "The gap in r²SCAN is typically 20 to 30% too narrow, by our tests."], "structure": {"cell": {"a": 3.968, "b": 27.192, "c": 5.706}, "sites": [["Sr", "4c", 0, 0.2881, 0.25], ["Sr", "4c", 0, 0.5528, 0.25], ["Nb", "4c", 0, 0.1608, 0.25], ["Nb", "4c", 0, 0.9444, 0.25], ["O", "4a", 0, 0, 0], ["O", "4c", 0, 0.4528, 0.25], ["O", "4c", 0, 0.6504, 0.25], ["O", "8f", 0, 0.0997, 0.0071], ["O", "8f", 0, 0.2072, 0.0117]], "relaxed_in": "r²SCAN", "starting_structure": "a guess, made by putting other elements into another crystal's structure, and relaxing or resizing it with learned potentials"}, "values": {"mean_charges_e": {"Sr": 1.66, "Nb": 2.86, "O": -1.29}, "charges_of_unlike_sites_e": {"O1": -1.36, "O2": -1.31, "O3": -1.29, "O4": -1.28, "O5": -1.27}, "mean_basin_volumes_Å3": {"Sr": 16.8, "Nb": 9.0, "O": 14.6}}, "ground_state": {"method": "r²SCAN", "program": "our DFT code", "energy_above_hull_meV_per_atom": 6, "magnetic_order": "none"}, "notes_on_the_results": {"notes": ["The remaining notes are on the crystal's structure and ground state.", "The crystal lies 6 meV per atom above another structure of this formula, in space group Pna2_1."]}, "run_times": {"this_property": ["Our DFT code, r²SCAN single point with Bader charges (22 atoms, 160 k-points): 12 s on 16 vCPUs (AMD EPYC)."]}}